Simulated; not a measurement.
{"material": "Pm-3m RuAl(111) on R3c BaB₂O₄(11-20)", "family": "metals on semiconductors and insulators", "design": {"substrate": "BaB2O4", "film": "RuAl", "fit": 1}, "method": "One abrupt interface between two stoichiometric slabs in vacuum, at 0 K, with the film strained to the substrate. Indices are on the axes of each space group's standard setting. Each crystal was relaxed beforehand in r²SCAN+rVV10 in VASP. The learned potential PET-MAD ranked its faces and endings, and with D3 chose the arrangement, and but for magnetic metals and some other magnets set the film's thinning and inner displacements and each slab's far face, which DFT holds as they are. r²SCAN+rVV10 in our DFT code (PAW, 480 eV, dipole correction) relaxed up to 6 Å on each side of the interface, and the same atoms of each slab alone, for up to three pairs of endings. The values are those of the pair with the highest work of separation less the cost of its two cuts, which is the potential's less what the bare slabs gain in DFT. Band edges are those of the unstrained bulk crystals in HSE06, plus any spin–orbit shift from r²SCAN in VASP, lined up by the atoms' potentials in each slab's middle, and followed to the interface along any field there.", "check_against_measurements": {"summary": "The barriers were compared with published measurements on 249 pairs, whatever face was measured and with a pair's two barriers related by its measured gap, and were 0.45 eV off for electrons and 0.53 for holes (root mean square), with the largest misses on wide gaps. Their differences between two substrates under one metal beat predicting none, though for electrons only narrowly without the gaps of over 5 eV, but those between two metals on one substrate didn't: they were 0.44 eV off against 0.38, though 70% of those measured at 0.2 eV or more had the right sign. The works were compared with those of 62 pairs, mostly from liquid drops on ceramics or glass and then raised by 28% (the median by which the solid metals' calculated surface energies exceed their liquids' measured surface tensions), and were 0.76 J/m² too high on average, most of all on nitrides, SiC and diamond, and their differences were worse than predicting none (1.04 against 0.54 J/m²). The dipole is unchecked. Where two metals' barriers were calculated to differ by 0.65 eV or more, the measured difference was typically a third of that, so a ranking of metals is the calculation's, and may not hold in real contacts. The 25 electron barriers that were calculated at 0.6 eV or less, with 1.5 eV or more for holes, were 0.5 eV too low on average. About a fifth of the library was added after this comparison: most of its magnets, ordered alloys and semimetals, every crystal of over 24 atoms, and those with Pr, Nd or a noble gas. Eleven electron barriers with those metals, seven of them Cr's, were then 0.77 eV off, or 0.43 without Cr on BN, which was 2.2 eV too low. Three more were stopped unfinished.", "properties": {"electron barrier": {"bar": "missed, with an error in a change of substrate of 0.63 eV, against a bar of 0.40 and 1.31 for predicting no change", "least_change_taken_as_resolved": "0.65 eV"}, "hole barrier": {"bar": "missed, with an error in a change of substrate of 0.80 eV, against a bar of 0.40 and 1.71 for predicting no change", "least_change_taken_as_resolved": "0.8 eV"}}, "failed": {"a barrier's change between two metals on one substrate": "an error of 0.44 eV, against a bar of 0.40 and 0.38 for predicting no change", "work of separation": "an error in a change of 1.04 J/m², against a bar of 0.45 and 0.54 for predicting no change"}}, "known_limit": "Against measurements of liquid metals on crystals with a gap, this method's works of separation did worse than predicting no change. They are those of ideal, clean faces, and can be many times the measured ones, above all on diamond, SiC and nitrides.", "warnings": ["Only those faces of BaB₂O₄ that have small cells were tried, so it may have one of lower energy.", "Nothing tests how far the two crystals would react in time, or whether this interface could be grown. Other faces, endings or oxygen contents can give very different values."], "substrate": {"formula": "BaB2O4", "space_group": "R3c", "lattice_lengths_A": [12.534, 12.534, 12.445], "face": "(11-20)", "cells_in_the_ending": 1, "outer_planes_before_relaxing": "O₂, Ba₂O at 0.5 Å, BaO at 0.9 Å, B₂O₂ at 1.3 Å", "on_the_relaxed_bare_face": "each element's outermost atom lies at a depth of 0.0 Å for O, 0.4 Å for Ba and 1.2 Å for B", "hse06_gap_eV": 6.72, "r2scan_rvv10_gap_without_spin_orbit_coupling_eV": 5.47, "spin_orbit_coupling_included": true, "bare_ionisation_energy_eV": 6.59, "bare_electron_affinity_eV": -0.13}, "film": {"formula": "RuAl", "space_group": "Pm-3m", "lattice_lengths_A": [2.979, 2.979, 2.979], "face": "(111)", "cells_in_the_ending": 1, "outer_planes_before_relaxing": "Ru, Al at 0.9 Å, Ru at 1.7 Å, Al at 2.6 Å", "on_the_relaxed_bare_face": "each element's outermost atom lies at a depth of 0.0 Å for Ru and 0.8 Å for Al", "note": "The lattice lengths are the unstrained crystal's, and the bare levels the strained film's.", "bare_work_function_eV": 4.45}, "fit": "6 cells of RuAl(111) on 1 of BaB₂O₄(11-20), with [01-1] along [1-10-1], in 90.1 Å² and 210 atoms; the film is strained by −0.8% and −1.5% in the plane and +1.0% along its normal", "values": {"electron_barrier_eV": 2.22, "hole_barrier_eV": 4.51, "work_of_separation_J_per_m2": 1.18, "shortest_distance_across_A": 2.06, "interface_dipole_eV": 2.37}, "standard_errors": {}, "definitions": {"electron_barrier_eV": "The substrate's conduction edge less the Fermi level.", "hole_barrier_eV": "The Fermi level less the substrate's valence edge.", "work_of_separation_J_per_m2": "The energy to part the interface into two relaxed slabs, with the film still strained.", "shortest_distance_across_A": "The shortest distance between an atom of the substrate and one of the film.", "interface_dipole_eV": "How far joining raises the film's levels against the substrate's, from where a common vacuum level puts them."}, "search": ["the learned potential PET-MAD, with D3's dispersion, relaxed 32 placings of 2 pairs of endings, and has a work of separation of 1.34 J/m² for this one", "BaB₂O₄ ends, before relaxing and in one cell of its face, in O₂, Ba₂O at 0.5 Å, BaO at 0.9 Å, B₂O₂ at 1.3 Å", "RuAl ends, before relaxing and in one cell of its face, in Ru, Al at 0.9 Å, Ru at 1.7 Å, Al at 2.6 Å"], "other_endings": ["in the same DFT with RuAl ending in Al, Ru at 0.9 Å, Al at 1.7 Å, Ru at 2.6 Å, which ranks 0.21 J/m² behind: electron barrier 2.49 eV, hole barrier 4.23 eV, dipole +2.30 eV and work of separation 0.99 J/m², with a bare work function of 4.66 eV for RuAl and Al–O nearest across (its joined cell's furthest atom, of O, moved 0.39 Å)"], "bonding": "shortest distance across 2.06 Å (Ru–O, the film's atom first); contacts within 1.17 times their covalent radii and 0.7 Å of both atoms' shortest: Ru–O 5.6 per nm² at 2.06–2.41 Å, Ru–Ba 4.4 per nm² at 2.99–3.84 Å, Al–Ba 6.7 per nm² at 3.56–3.85 Å", "structure": {"cell_A": [[8.341, 0.0, 0.0], [-2.151, 10.797, 0.0], [0.0, 0.0, 43.2]], "symbols": "O O Ba Ba O O Ba B B O O B O O B O B O O B O O B O O B O B O O B O O B B Ba O O Ba Ba O O O O Ba Ba O O Ba B B O O B O O B O B O O B O O B O O B O B O O B O O B B Ba O O Ba Ba O O O O Ba Ba O O Ba B B O O B O O B O B O O B O O B O O B O B O O B O O B B Ba O O Ba Ba O O Al Ru Al Ru Al Ru Al Ru Al Ru Al Ru Al Ru Al Ru Al Ru Al Ru Al Ru Al Ru Al Ru Al Ru Al Ru Al Ru Al Ru Al Ru Al Ru Al Ru Al Ru Al Ru Al Ru Al Ru Al Ru Al Ru Al Ru Al Ru Al Ru Al Ru Al Ru Al Ru Al Ru Al Ru Al Ru Al Ru Al Ru Al Ru Al Ru Al Ru Al Ru Al Ru", "substrate_atoms": 126, "positions_from_the_learned_potential_A": [[5.58, 8.43, 6.51], [-0.62, 10.65, 6.9], [-0.64, 7.1, 6.95], [6.51, 3.11, 7.25], [5.52, 5.43, 7.22], [4.08, 2.24, 7.58], [1.86, 10.38, 7.56], [5.4, 8.79, 7.74], [1.13, 0.35, 8.03], [2.05, 3.55, 7.76], [3.41, 6.45, 7.83], [4.64, 5.87, 8.1], [0.0, 1.17, 8.27], [0.05, 4.83, 8.06], [3.18, 2.92, 8.28], [4.32, 9.53, 8.26], [1.16, 4.28, 8.54], [1.54, 7.83, 8.47], [6.33, 8.36, 8.75], [2.64, 7.14, 8.76], [1.93, 0.09, 9.2], [4.95, 5.73, 9.49], [-0.31, 1.73, 9.52], [3.33, 3.0, 9.68], [6.96, 2.5, 9.69], [4.14, 9.82, 9.62], [1.42, 4.38, 9.93], [6.25, 8.66, 10.11], [3.01, 10.38, 10.03], [3.11, 7.09, 10.11], [1.72, 0.65, 10.46], [0.56, 1.45, 10.57], [5.17, 9.48, 10.5], [4.25, 6.38, 10.52], [2.45, 3.67, 10.56], [-1.05, 5.35, 10.91], [-1.25, 8.18, 11.01], [2.49, 0.45, 11.5], [1.28, 8.72, 11.4], [4.97, 1.82, 11.46], [4.71, 6.33, 11.76], [2.63, 3.58, 11.87], [6.8, 3.58, 12.73], [0.54, 6.33, 12.84], [0.79, 1.94, 13.15], [5.42, 8.84, 13.2], [6.51, 0.51, 13.33], [2.94, 8.19, 13.65], [3.07, 5.41, 13.68], [6.62, 3.79, 14.02], [0.09, 6.5, 14.07], [0.98, 9.45, 14.08], [4.53, 1.53, 14.13], [5.76, 0.86, 14.35], [-1.1, 7.15, 14.39], [-1.13, 10.52, 14.51], [2.12, 8.76, 14.52], [5.51, 4.46, 14.56], [0.0, 9.97, 14.93], [2.61, 2.75, 14.95], [7.55, 3.3, 14.96], [3.71, 2.04, 15.16], [0.85, 6.03, 15.18], [6.09, 0.64, 15.69], [6.8, 7.43, 15.71], [2.3, 8.69, 15.91], [5.71, 8.14, 15.92], [5.25, 4.58, 15.94], [0.26, 9.86, 16.31], [7.37, 3.36, 16.34], [4.12, 5.12, 16.36], [4.14, 1.76, 16.48], [0.51, 6.26, 16.52], [-0.72, 6.93, 16.73], [6.23, 4.05, 16.79], [5.34, 1.1, 16.8], [1.37, 9.19, 16.85], [8.31, 0.01, 17.18], [-0.16, 2.79, 17.21], [1.27, 5.91, 17.54], [2.33, 3.44, 17.67], [3.88, 7.33, 17.72], [5.78, 0.93, 18.03], [1.55, 8.98, 18.14], [5.72, 8.98, 19.0], [1.61, 0.93, 19.11], [-0.37, 7.3, 19.33], [6.5, 3.42, 19.41], [5.52, 5.86, 19.88], [4.01, 2.84, 20.09], [4.12, 0.05, 19.82], [5.53, 9.19, 20.29], [1.17, 1.13, 20.33], [2.07, 4.15, 20.43], [3.53, 7.0, 20.42], [4.68, 6.27, 20.79], [-0.0, 1.84, 20.65], [-0.08, 5.14, 20.84], [3.19, 3.45, 20.9], [4.47, 9.95, 20.77], [1.03, 4.58, 21.25], [1.5, 8.13, 20.97], [6.37, 8.62, 21.29], [2.54, 7.4, 21.3], [1.89, 0.67, 21.46], [4.82, 6.07, 22.2], [7.85, 2.04, 21.96], [3.33, 3.44, 22.31], [6.77, 2.77, 22.16], [4.05, 9.9, 22.1], [1.2, 4.35, 22.65], [6.01, 8.6, 22.65], [2.89, 10.44, 22.41], [2.72, 7.01, 22.65], [1.49, 0.94, 22.78], [0.23, 1.45, 23.0], [4.84, 9.21, 23.02], [3.91, 6.51, 23.15], [2.34, 3.82, 23.2], [7.07, 5.22, 23.41], [-1.55, 7.96, 23.52], [2.39, 0.7, 23.73], [0.94, 8.94, 23.39], [4.87, 1.81, 23.7], [4.13, 6.43, 24.47], [2.48, 3.65, 24.53], [2.64, 3.06, 36.69], [2.61, 7.86, 35.97], [2.62, 5.46, 35.03], [2.64, 3.06, 34.19], [2.61, 7.86, 33.33], [2.63, 5.46, 32.47], [2.64, 3.06, 31.61], [2.61, 7.85, 30.75], [2.63, 5.46, 29.88], [2.64, 3.08, 29.02], [2.63, 7.84, 28.22], [2.65, 5.45, 27.28], [2.64, 2.95, 26.41], [4.59, 4.34, 25.67], [0.53, 6.66, 36.69], [2.65, 0.66, 35.97], [0.52, 9.06, 35.03], [0.53, 6.66, 34.19], [2.66, 0.66, 33.33], [0.52, 9.06, 32.47], [0.53, 6.65, 31.61], [2.66, 0.66, 30.76], [0.52, 9.05, 29.87], [0.53, 6.66, 29.02], [2.66, 0.69, 28.26], [0.56, 9.08, 27.13], [0.52, 6.57, 26.46], [2.57, 7.78, 25.78], [-1.58, 10.26, 36.69], [0.55, 4.26, 35.97], [0.56, 1.86, 35.03], [-1.57, 10.25, 34.19], [0.55, 4.26, 33.33], [0.56, 1.86, 32.47], [-1.57, 10.25, 31.61], [0.54, 4.26, 30.74], [0.56, 1.86, 29.87], [-1.57, 10.25, 29.05], [0.54, 4.26, 28.18], [0.57, 1.86, 27.27], [-1.71, 10.26, 26.57], [2.56, 0.32, 25.77], [6.81, 3.06, 36.69], [-1.56, 7.86, 35.97], [6.8, 5.46, 35.03], [6.81, 3.06, 34.19], [-1.56, 7.86, 33.33], [6.8, 5.46, 32.47], [6.81, 3.06, 31.61], [-1.56, 7.85, 30.74], [6.79, 5.45, 29.84], [6.81, 3.05, 29.02], [-1.56, 7.84, 28.2], [6.78, 5.46, 27.18], [6.77, 3.09, 26.45], [0.61, 4.23, 25.71], [4.7, 6.66, 36.69], [6.82, 0.66, 35.97], [4.69, 9.06, 35.03], [4.7, 6.66, 34.19], [6.83, 0.66, 33.33], [4.69, 9.06, 32.47], [4.7, 6.65, 31.61], [6.82, 0.65, 30.73], [4.69, 9.04, 29.87], [4.71, 6.64, 29.0], [6.81, 0.66, 28.15], [4.69, 9.01, 27.28], [4.83, 6.74, 26.3], [-1.32, 8.04, 25.64], [2.59, 10.26, 36.69], [4.72, 4.26, 35.97], [4.73, 1.86, 35.03], [2.6, 10.25, 34.19], [4.72, 4.26, 33.33], [4.73, 1.86, 32.47], [2.6, 10.25, 31.61], [4.72, 4.25, 30.74], [4.73, 1.86, 29.85], [2.59, 10.25, 29.02], [4.74, 4.24, 28.16], [4.7, 1.85, 27.2], [2.74, 10.26, 26.43], [6.93, 0.71, 25.63]], "relaxed_positions_A": [[5.58, 8.43, 6.51], [-0.62, 10.65, 6.9], [-0.64, 7.1, 6.95], [6.51, 3.11, 7.25], [5.52, 5.43, 7.22], [4.08, 2.24, 7.58], [1.86, 10.38, 7.56], [5.4, 8.79, 7.74], [1.13, 0.35, 8.03], [2.05, 3.55, 7.76], [3.41, 6.45, 7.83], [4.64, 5.87, 8.1], [0.0, 1.17, 8.27], [0.05, 4.83, 8.06], [3.18, 2.92, 8.28], [4.32, 9.53, 8.26], [1.16, 4.28, 8.54], [1.54, 7.83, 8.47], [6.33, 8.36, 8.75], [2.64, 7.14, 8.76], [1.93, 0.09, 9.2], [4.95, 5.73, 9.49], [-0.31, 1.73, 9.52], [3.33, 3.0, 9.68], [6.96, 2.5, 9.69], [4.14, 9.82, 9.62], [1.42, 4.38, 9.93], [6.25, 8.66, 10.11], [3.01, 10.38, 10.03], [3.11, 7.09, 10.11], [1.72, 0.65, 10.46], [0.56, 1.45, 10.57], [5.17, 9.48, 10.5], [4.25, 6.38, 10.52], [2.45, 3.67, 10.56], [-1.05, 5.35, 10.91], [-1.25, 8.18, 11.01], [2.49, 0.45, 11.5], [1.28, 8.72, 11.4], [4.97, 1.82, 11.46], [4.71, 6.33, 11.76], [2.63, 3.58, 11.87], [6.8, 3.58, 12.73], [0.54, 6.33, 12.84], [0.79, 1.94, 13.15], [5.42, 8.84, 13.2], [6.51, 0.51, 13.33], [2.94, 8.19, 13.65], [3.07, 5.41, 13.68], [6.62, 3.79, 14.02], [0.09, 6.5, 14.07], [0.98, 9.45, 14.08], [4.53, 1.53, 14.13], [5.76, 0.86, 14.35], [-1.1, 7.15, 14.39], [-1.13, 10.52, 14.51], [2.12, 8.76, 14.52], [5.51, 4.46, 14.56], [0.0, 9.97, 14.93], [2.61, 2.75, 14.95], [7.55, 3.3, 14.96], [3.71, 2.04, 15.16], [0.85, 6.03, 15.18], [6.09, 0.64, 15.69], [6.8, 7.43, 15.71], [2.3, 8.69, 15.91], [5.71, 8.14, 15.92], [5.25, 4.58, 15.94], [0.26, 9.86, 16.31], [7.37, 3.36, 16.34], [4.12, 5.12, 16.36], [4.14, 1.76, 16.48], [0.51, 6.26, 16.52], [-0.72, 6.93, 16.73], [6.23, 4.05, 16.79], [5.34, 1.1, 16.8], [1.37, 9.19, 16.85], [8.31, 0.01, 17.18], [-0.16, 2.79, 17.21], [1.27, 5.91, 17.54], [2.33, 3.44, 17.67], [3.88, 7.33, 17.72], [5.78, 0.93, 18.03], [1.55, 8.98, 18.14], [5.72, 8.98, 19.0], [1.61, 0.93, 19.11], [-0.36, 7.32, 19.4], [6.46, 3.43, 19.47], [5.43, 5.88, 19.73], [3.97, 2.82, 20.01], [4.12, 0.02, 19.92], [5.53, 9.18, 20.3], [1.16, 1.12, 20.33], [2.04, 4.15, 20.37], [3.48, 7.03, 20.4], [4.63, 6.27, 20.7], [-0.01, 1.82, 20.64], [-0.12, 5.11, 20.76], [3.16, 3.43, 20.85], [4.49, 9.96, 20.79], [1.0, 4.58, 21.2], [1.48, 8.18, 21.05], [6.39, 8.59, 21.26], [2.53, 7.43, 21.34], [1.88, 0.64, 21.44], [4.83, 6.01, 22.08], [7.85, 2.02, 21.96], [3.29, 3.39, 22.24], [6.76, 2.74, 22.15], [4.11, 9.9, 22.15], [1.18, 4.39, 22.58], [6.09, 8.59, 22.64], [2.95, 10.45, 22.49], [2.77, 7.03, 22.66], [1.51, 0.91, 22.77], [0.26, 1.45, 22.99], [4.93, 9.22, 23.04], [3.94, 6.42, 23.09], [2.33, 3.85, 23.16], [7.07, 5.21, 23.48], [-1.44, 7.95, 23.49], [2.4, 0.63, 23.73], [1.05, 8.9, 23.66], [4.87, 1.85, 23.8], [4.2, 6.25, 24.39], [2.53, 3.74, 24.46], [2.7, 3.03, 36.81], [2.67, 7.82, 36.1], [2.69, 5.42, 35.16], [2.7, 3.02, 34.32], [2.68, 7.82, 33.46], [2.69, 5.42, 32.59], [2.7, 3.02, 31.73], [2.68, 7.82, 30.86], [2.69, 5.42, 30.02], [2.71, 3.04, 29.14], [2.67, 7.85, 28.28], [2.67, 5.45, 27.44], [2.78, 3.04, 26.63], [4.66, 4.37, 25.65], [0.59, 6.63, 36.81], [2.72, 0.63, 36.1], [0.58, 9.02, 35.16], [0.6, 6.62, 34.32], [2.72, 0.62, 33.46], [0.58, 9.02, 32.59], [0.6, 6.62, 31.73], [2.72, 0.62, 30.87], [0.59, 9.01, 29.97], [0.62, 6.61, 29.12], [2.77, 0.61, 28.38], [0.61, 9.06, 27.33], [0.56, 6.68, 26.53], [2.78, 7.64, 25.75], [-1.52, 10.23, 36.81], [0.61, 4.22, 36.1], [0.63, 1.82, 35.16], [-1.51, 10.22, 34.32], [0.61, 4.22, 33.46], [0.63, 1.82, 32.59], [-1.51, 10.22, 31.73], [0.6, 4.21, 30.84], [0.63, 1.82, 29.98], [-1.5, 10.23, 29.16], [0.59, 4.21, 28.27], [0.68, 1.8, 27.31], [-1.54, 10.11, 26.66], [2.44, 0.66, 25.79], [6.87, 3.03, 36.81], [-1.5, 7.82, 36.1], [6.86, 5.42, 35.16], [6.87, 3.02, 34.32], [-1.5, 7.82, 33.46], [6.86, 5.42, 32.59], [6.88, 3.02, 31.73], [-1.49, 7.81, 30.85], [6.87, 5.41, 29.96], [6.89, 3.01, 29.11], [-1.46, 7.82, 28.31], [6.89, 5.44, 27.31], [6.85, 3.09, 26.51], [0.78, 4.29, 25.78], [4.76, 6.63, 36.81], [6.89, 0.63, 36.1], [4.75, 9.02, 35.16], [4.77, 6.62, 34.32], [6.89, 0.62, 33.46], [4.75, 9.02, 32.59], [4.77, 6.62, 31.73], [6.89, 0.63, 30.84], [4.77, 9.02, 30.0], [4.76, 6.61, 29.16], [6.9, 0.62, 28.27], [4.76, 8.99, 27.39], [4.84, 6.62, 26.66], [-1.57, 7.89, 25.65], [2.66, 10.23, 36.81], [4.78, 4.22, 36.1], [4.8, 1.82, 35.16], [2.66, 10.22, 34.32], [4.78, 4.22, 33.46], [4.8, 1.82, 32.59], [2.66, 10.22, 31.73], [4.79, 4.22, 30.82], [4.8, 1.82, 29.97], [2.69, 10.21, 29.14], [4.81, 4.21, 28.22], [4.8, 1.8, 27.33], [2.69, 10.18, 26.56], [7.02, 0.6, 25.78]], "largest_force_eV_per_A": 0.163}, "run_times": ["structure search with the learned potential PET-MAD and D3 (210 atoms): 808 s on 16 vCPUs (AMD EPYC).", "r²SCAN+rVV10 potentials and edges of a bulk crystal in our DFT code (42 atoms): 18 s on 16 vCPUs (AMD EPYC).", "HSE06 band edges of a bulk crystal in our DFT code (42 atoms): 25 s on 60 vCPUs (AMD EPYC).", "r²SCAN+rVV10 relaxation of a slab in our DFT code, 5 runs (84 to 210 atoms): 65 to 1,873 s each on 16 vCPUs (Intel Xeon).", "r²SCAN+rVV10 single point of a slab in our DFT code, 2 runs (210 atoms): 272 to 364 s each on 60 vCPUs (Intel Xeon).", "r²SCAN+rVV10 single point of a slab in our DFT code, 3 runs (84 to 126 atoms): 104 to 221 s each on 16 vCPUs (Intel Xeon)."]}